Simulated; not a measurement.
{"material": "C2/m Zn₂V₂O₇(111) on R3c LiNbO₃(11-20)", "family": "junctions of semiconductors and insulators", "design": {"substrate": "LiNbO3", "film": "Zn2V2O7", "fit": 1}, "method": "One abrupt interface between two stoichiometric slabs in vacuum, at 0 K, with the film strained to the substrate. Indices are on the axes of each space group's standard setting. Each crystal was relaxed beforehand in r²SCAN+rVV10 in VASP. The learned potential PET-MAD ranked its faces and endings, and with D3 chose the arrangement, and but for magnetic metals and some other magnets set the film's thinning and inner displacements and each slab's far face, which DFT holds as they are. r²SCAN+rVV10 in our DFT code (PAW, 480 eV, dipole correction) relaxed up to 6 Å on each side of the interface, and the same atoms of each slab alone, for up to three pairs of endings. The values are those of the pair with the highest work of separation less the cost of its two cuts, which is the potential's less what the bare slabs gain in DFT. Band edges are those of the unstrained bulk crystals in HSE06, plus any spin–orbit shift from r²SCAN in VASP, lined up by the atoms' potentials in each slab's middle, and followed to the interface along any field there.", "check_against_measurements": {"summary": "The valence offsets were compared with published measurements on 103 pairs, whatever face was measured, and the conduction offsets on 40, many of them derived from measured gaps. They were 0.91 and 0.93 eV off (root mean square). Half of the valence offsets were within 0.38 eV, but 19 missed by over 1 eV, and the worst by 3.9 eV. Sorted afterwards, those with a face that is said to be made neutral by a partly filled plane, or with a warning of a field, did no better than predicting no change, and those with a gap of over 6 eV were about 1.2 eV off. The work and the dipole are unchecked. About a fifth of the library was added after this comparison: most of its magnets, ordered alloys and semimetals, every crystal of over 24 atoms, and those with Pr, Nd or a noble gas.", "properties": {"valence offset": {"bar": "missed, with a mean error in a change of 0.92 eV, against a bar of 0.35 and 1.76 for predicting no change", "least_change_taken_as_resolved": "0.95 eV"}, "conduction offset": {"bar": "missed, with a mean error in a change of 0.70 eV, against a bar of 0.35 and 1.42 for predicting no change", "least_change_taken_as_resolved": "0.95 eV"}}}, "known_limit": "Our DFT code often warns that a k-mesh, which is shifted off Γ, lacks the crystal's symmetry. For 107 bulk crystals with that warning, the HSE06 gaps were within 0.1 eV of VASP's. Its effect on the slabs is untested.", "warnings": ["Nothing tests how far the two crystals would react in time, or whether this interface could be grown. Other faces, endings or oxygen contents can give very different values."], "caution": "Some of these results are doubtful; see the notes after them.", "substrate": {"formula": "LiNbO3", "space_group": "R3c", "lattice_lengths_A": [5.112, 5.112, 13.817], "face": "(11-20)", "cells_in_the_ending": 1, "outer_planes_before_relaxing": "O, O at 0.7 Å, O at 1.0 Å, Li₂Nb₂ at 1.7 Å (the cut goes through a plane of O₃, and leaves it partly filled, with O)", "on_the_relaxed_bare_face": "each element's outermost atom lies at a depth of 0.0 Å for O, 1.3 Å for Nb and 1.6 Å for Li", "hse06_gap_eV": 5.04, "r2scan_rvv10_gap_without_spin_orbit_coupling_eV": 4.02, "spin_orbit_coupling_included": true, "bare_ionisation_energy_eV": 9.15, "bare_electron_affinity_eV": 4.11}, "film": {"formula": "Zn2V2O7", "space_group": "C2/m", "lattice_lengths_A": [6.448, 8.465, 4.968], "face": "(111)", "cells_in_the_ending": 1, "outer_planes_before_relaxing": "O, ZnVO at 1.5 Å, O at 1.7 Å, O at 2.1 Å", "on_the_relaxed_bare_face": "each element's outermost atom lies at a depth of 0.0 Å for O, 1.4 Å for V and 1.8 Å for Zn", "note": "The lattice lengths are the unstrained crystal's, and the bare levels the strained film's.", "hse06_gap_eV": 3.45, "r2scan_rvv10_gap_without_spin_orbit_coupling_eV": 2.27, "spin_orbit_coupling_included": true, "bare_ionisation_energy_eV": 8.77, "bare_electron_affinity_eV": 5.32}, "fit": "1 cell of Zn₂V₂O₇(111) on 1 of LiNbO₃(11-20), with [1-10] along [1-10-1], in 40.8 Å² and 146 atoms; the film is strained by +2.8% and −4.0% in the plane and +0.5% along its normal", "values": {"valence_offset_eV": 0.84, "conduction_offset_eV": -0.74, "work_of_separation_J_per_m2": 1.59, "shortest_distance_across_A": 1.91, "interface_dipole_eV": 0.47, "alignment": "straddling (type I), with the lower conduction edge in Zn₂V₂O₇ and the higher valence edge in Zn₂V₂O₇"}, "standard_errors": {"work_of_separation_J_per_m2": 0.01, "interface_dipole_eV": 0.18, "shortest_distance_across_A": 0.1}, "definitions": {"valence_offset_eV": "The film's valence edge less the substrate's.", "conduction_offset_eV": "The film's conduction edge less the substrate's.", "work_of_separation_J_per_m2": "The energy to part the interface into two relaxed slabs, with the film still strained.", "shortest_distance_across_A": "The shortest distance between an atom of the substrate and one of the film.", "interface_dipole_eV": "How far joining raises the film's levels against the substrate's, from where a common vacuum level puts them.", "standard_errors": "Rough allowances for tied endings, a field in a slab, charge in r²SCAN's bands or a semimetal's gap on the k-mesh. They aren't statistical, and leave out the method's own error."}, "search": ["the learned potential PET-MAD, with D3's dispersion, relaxed 64 placings of 4 pairs of endings, and has a work of separation of 1.52 J/m² for this one", "LiNbO₃ ends, before relaxing and in one cell of its face, in O, O at 0.7 Å, O at 1.0 Å, Li₂Nb₂ at 1.7 Å (the cut goes through a plane of O₃, and leaves it partly filled, with O)", "Zn₂V₂O₇ ends, before relaxing and in one cell of its face, in O, ZnVO at 1.5 Å, O at 1.7 Å, O at 2.1 Å"], "other_endings": ["in the same DFT with LiNbO₃ ending in O₂, O at 0.3 Å, Li₂Nb₂ at 1.0 Å, O₂ at 1.8 Å and Zn₂V₂O₇ ending in O, ZnVO at 0.5 Å, O at 0.8 Å, O at 1.1 Å, which ranks 0.07 J/m² behind: valence offset +0.85 eV, conduction offset −0.74 eV, dipole +0.82 eV and work of separation 1.57 J/m², with a bare ionisation energy of 8.28 eV for LiNbO₃, a bare ionisation energy of 8.25 eV for Zn₂V₂O₇ and V–O nearest across (its joined cell's furthest atom, of O, moved 1.39 Å; less sure, for a rearranged joined cell and a rearranged bare slab)", "in the same DFT with LiNbO₃ ending in O₂, O at 0.3 Å, Li₂Nb₂ at 1.0 Å, O₂ at 1.8 Å, which ranks 0.15 J/m² behind: valence offset +0.32 eV, conduction offset −1.27 eV, dipole +0.82 eV and work of separation 1.58 J/m², with a bare ionisation energy of 8.28 eV for LiNbO₃ and Zn–O nearest across (its joined cell's furthest atom, of O, moved 2.27 Å; less sure, for a rearranged joined cell)", "another pair of endings ties with the first, in this ranking or in the potential's alone, so its values could have come first"], "bonding": "shortest distance across 1.91 Å (O–Li, the film's atom first); contacts within 1.17 times their covalent radii and 0.7 Å of both atoms' shortest: O–Li 4.9 per nm² at 1.91–1.94 Å, Zn–O 4.9 per nm² at 2.00–2.15 Å, V–O 2.5 per nm² at 2.00 Å, O–Nb 4.9 per nm² at 2.19–2.20 Å", "structure": {"cell_A": [[5.47, 0.0, 0.0], [0.692, 7.455, 0.0], [0.0, 0.0, 53.76]], "symbols": "O O O Li Li Nb Nb O O O O O O Li Li Nb Nb O O O O O O Li Li Nb Nb O O O O O O Li Li Nb Nb O O O O O O Li Li Nb Nb O O O O O O Li Li Nb Nb O O O O O O Li Li Nb Nb O O O O O O Li Li Nb Nb O O O O O Zn V O O O V Zn O O O O Zn V O O O V Zn O O O O Zn V O O O V Zn O O O O Zn V O O O V Zn O O O O Zn V O O O V Zn O O O O Zn V O O O V Zn O O", "substrate_atoms": 80, "positions_from_the_learned_potential_A": [[4.63, 2.17, 6.84], [4.81, 6.32, 7.5], [1.18, 4.06, 7.73], [2.99, 3.81, 8.59], [3.47, 7.31, 8.47], [0.3, 2.28, 8.13], [0.8, 5.88, 8.38], [0.87, 0.36, 8.33], [2.83, 5.6, 9.32], [4.56, 2.82, 9.45], [1.86, 2.66, 9.9], [5.57, 5.58, 10.07], [3.44, 0.35, 10.29], [6.06, 7.44, 11.13], [0.36, 3.65, 10.92], [3.61, 5.85, 10.98], [3.25, 2.11, 10.97], [3.69, 4.09, 11.62], [5.2, 1.8, 11.88], [2.16, 6.52, 11.96], [4.91, 6.5, 12.54], [2.45, 1.79, 12.63], [0.98, 4.07, 12.87], [3.08, 3.73, 13.54], [2.74, 0.0, 13.54], [0.55, 2.1, 13.54], [0.89, 5.83, 13.54], [0.64, 0.35, 14.2], [2.79, 5.52, 14.44], [4.56, 2.76, 14.52], [1.82, 2.76, 15.1], [5.53, 5.52, 15.19], [3.37, 0.35, 15.43], [0.0, 0.0, 16.09], [0.35, 3.73, 16.09], [3.63, 5.83, 16.09], [3.28, 2.1, 16.09], [3.72, 4.07, 16.75], [5.18, 1.79, 16.99], [2.17, 6.49, 17.08], [4.91, 6.49, 17.66], [2.44, 1.79, 17.74], [0.98, 4.07, 17.98], [3.08, 3.73, 18.65], [2.74, 0.0, 18.65], [0.55, 2.1, 18.65], [0.89, 5.83, 18.65], [0.64, 0.35, 19.31], [2.79, 5.52, 19.55], [4.56, 2.76, 19.64], [1.82, 2.76, 20.21], [5.53, 5.52, 20.3], [3.37, 0.35, 20.54], [0.0, 0.0, 21.2], [0.35, 3.73, 21.2], [3.63, 5.83, 21.2], [3.28, 2.1, 21.2], [3.72, 4.07, 21.87], [5.19, 1.79, 22.12], [2.17, 6.5, 22.16], [4.91, 6.51, 22.74], [2.47, 1.8, 22.88], [0.98, 4.05, 23.11], [3.12, 3.73, 23.76], [3.43, 7.43, 23.77], [0.58, 2.09, 23.74], [0.89, 5.83, 23.73], [0.66, 0.34, 24.4], [2.79, 5.52, 24.59], [4.6, 2.71, 24.8], [1.87, 2.74, 25.39], [5.48, 5.6, 25.35], [3.29, 0.36, 25.79], [6.1, 7.35, 26.21], [5.8, 3.84, 26.19], [3.5, 5.87, 26.31], [3.34, 2.18, 26.37], [3.87, 4.11, 26.9], [1.9, 6.18, 27.1], [2.72, 2.15, 28.2], [3.85, 2.1, 46.92], [4.84, 4.97, 45.58], [3.68, 6.44, 45.13], [3.19, 2.26, 45.49], [2.23, 0.82, 45.21], [1.88, 3.51, 45.44], [1.8, 6.11, 44.86], [0.84, 4.72, 44.76], [0.44, 0.72, 44.36], [4.51, 2.25, 44.31], [5.08, 6.96, 43.79], [0.58, 4.41, 43.06], [0.75, 1.34, 42.52], [4.69, 3.04, 42.45], [4.68, 6.39, 42.21], [3.52, 5.17, 42.3], [3.08, 0.27, 41.62], [2.96, 2.85, 41.47], [1.89, 1.51, 41.29], [1.82, 4.65, 41.32], [5.92, 6.24, 41.04], [0.48, 3.1, 40.68], [1.42, 0.88, 39.73], [2.14, 5.21, 39.38], [0.71, 6.91, 39.18], [5.48, 2.63, 39.06], [4.37, 1.36, 38.97], [4.4, 3.92, 38.61], [4.45, 6.49, 38.24], [3.33, 5.23, 38.15], [2.63, 0.94, 38.04], [1.2, 2.64, 37.84], [1.93, 6.96, 37.48], [2.86, 4.74, 36.53], [2.9, 1.61, 36.18], [1.46, 3.32, 35.98], [1.46, 6.49, 35.86], [5.82, 5.22, 35.77], [5.16, 0.33, 35.41], [5.2, 2.89, 35.04], [4.08, 1.63, 34.95], [4.08, 4.81, 34.84], [2.65, 6.5, 34.64], [2.68, 3.37, 34.28], [3.62, 1.15, 33.33], [4.26, 5.46, 32.94], [2.89, 7.14, 32.76], [2.17, 2.84, 32.69], [1.1, 1.54, 32.65], [1.07, 4.14, 32.32], [1.09, 6.76, 31.85], [5.51, 5.43, 31.79], [4.84, 1.17, 31.62], [3.28, 2.84, 31.42], [4.05, 7.27, 31.0], [5.1, 4.97, 30.18], [5.25, 2.13, 29.89], [3.69, 3.49, 29.6], [3.38, 6.68, 29.52], [2.57, 5.16, 29.67], [1.42, 0.27, 29.2], [0.77, 3.7, 28.08], [0.77, 2.08, 28.49], [0.81, 5.58, 28.65], [4.5, 6.56, 28.14], [5.29, 1.52, 27.2]], "relaxed_positions_A": [[4.63, 2.17, 6.84], [4.81, 6.32, 7.5], [1.18, 4.06, 7.73], [2.99, 3.81, 8.59], [3.47, 7.31, 8.47], [0.3, 2.28, 8.13], [0.8, 5.88, 8.38], [0.87, 0.36, 8.33], [2.83, 5.6, 9.32], [4.56, 2.82, 9.45], [1.86, 2.66, 9.9], [5.57, 5.58, 10.07], [3.44, 0.35, 10.29], [6.06, 7.44, 11.13], [0.36, 3.65, 10.92], [3.61, 5.85, 10.98], [3.25, 2.11, 10.97], [3.69, 4.09, 11.62], [5.2, 1.8, 11.88], [2.16, 6.52, 11.96], [4.91, 6.5, 12.54], [2.45, 1.79, 12.63], [0.98, 4.07, 12.87], [3.08, 3.73, 13.54], [2.74, 0.0, 13.54], [0.55, 2.1, 13.54], [0.89, 5.83, 13.54], [0.64, 0.35, 14.2], [2.79, 5.52, 14.44], [4.56, 2.76, 14.52], [1.82, 2.76, 15.1], [5.53, 5.52, 15.19], [3.37, 0.35, 15.43], [0.0, 0.0, 16.09], [0.35, 3.73, 16.09], [3.63, 5.83, 16.09], [3.28, 2.1, 16.09], [3.72, 4.07, 16.75], [5.18, 1.79, 16.99], [2.17, 6.49, 17.08], [4.91, 6.49, 17.66], [2.44, 1.79, 17.74], [0.98, 4.07, 17.98], [3.08, 3.73, 18.65], [2.74, 0.0, 18.65], [0.55, 2.1, 18.65], [0.89, 5.83, 18.65], [0.64, 0.35, 19.31], [2.79, 5.52, 19.55], [4.56, 2.76, 19.64], [1.82, 2.76, 20.21], [5.53, 5.52, 20.3], [3.37, 0.35, 20.54], [0.0, 0.0, 21.2], [0.35, 3.73, 21.2], [3.63, 5.83, 21.2], [3.28, 2.1, 21.2], [3.72, 4.07, 21.87], [5.18, 1.79, 22.13], [2.16, 6.49, 22.16], [4.9, 6.5, 22.75], [2.46, 1.79, 22.88], [0.97, 4.05, 23.11], [3.13, 3.73, 23.77], [3.45, 7.44, 23.79], [0.58, 2.09, 23.76], [0.89, 5.83, 23.74], [0.65, 0.34, 24.41], [2.78, 5.51, 24.61], [4.6, 2.71, 24.81], [1.87, 2.73, 25.4], [5.48, 5.6, 25.36], [3.28, 0.35, 25.79], [6.1, 7.34, 26.23], [5.82, 3.85, 26.21], [3.5, 5.86, 26.33], [3.35, 2.17, 26.39], [3.89, 4.1, 26.91], [1.9, 6.18, 27.13], [2.73, 2.16, 28.2], [3.84, 2.1, 46.92], [4.83, 4.96, 45.58], [3.67, 6.43, 45.13], [3.18, 2.26, 45.49], [2.22, 0.81, 45.21], [1.87, 3.51, 45.44], [1.79, 6.11, 44.87], [0.83, 4.72, 44.76], [0.43, 0.71, 44.36], [4.5, 2.25, 44.32], [5.07, 6.96, 43.79], [0.57, 4.4, 43.06], [0.74, 1.33, 42.52], [4.68, 3.03, 42.45], [4.67, 6.38, 42.22], [3.51, 5.16, 42.31], [3.07, 0.27, 41.62], [2.95, 2.84, 41.48], [1.88, 1.51, 41.3], [1.81, 4.64, 41.32], [5.91, 6.23, 41.04], [0.47, 3.09, 40.69], [1.41, 0.88, 39.74], [2.13, 5.2, 39.39], [0.7, 6.91, 39.19], [5.47, 2.62, 39.07], [4.36, 1.35, 38.98], [4.39, 3.92, 38.62], [4.44, 6.48, 38.25], [3.32, 5.22, 38.16], [2.62, 0.94, 38.04], [1.19, 2.64, 37.84], [1.92, 6.96, 37.49], [2.86, 4.74, 36.54], [2.89, 1.61, 36.18], [1.45, 3.31, 35.98], [1.45, 6.49, 35.86], [5.81, 5.22, 35.78], [5.15, 0.33, 35.41], [5.19, 2.89, 35.05], [4.07, 1.63, 34.96], [4.07, 4.8, 34.84], [2.64, 6.5, 34.64], [2.67, 3.36, 34.29], [3.61, 1.15, 33.34], [4.24, 5.47, 32.94], [2.87, 7.14, 32.77], [2.15, 2.84, 32.7], [1.08, 1.53, 32.67], [1.05, 4.14, 32.34], [1.08, 6.76, 31.86], [5.5, 5.43, 31.8], [4.83, 1.17, 31.64], [3.27, 2.84, 31.43], [4.05, 7.27, 31.0], [5.08, 4.96, 30.19], [5.22, 2.12, 29.9], [3.67, 3.49, 29.61], [3.37, 6.69, 29.52], [2.56, 5.18, 29.69], [1.41, 0.31, 29.2], [0.78, 3.69, 28.1], [0.76, 2.06, 28.52], [0.8, 5.56, 28.68], [4.51, 6.56, 28.16], [5.27, 1.52, 27.22]], "largest_force_eV_per_A": 0.015}, "notes_on_the_results": {"warnings": ["LiNbO₃'s bare levels, and so the dipole, are those of its partly filled plane, and may be far from a real surface's. So may the line-up, where the crystals hardly bond.", "The joined cell has rearranged, moving an atom of O in Zn₂V₂O₇ by 1.4 Å, and another search could end elsewhere."]}, "run_times": ["structure search with the learned potential PET-MAD and D3 (146 atoms): 661 s on 16 vCPUs (AMD EPYC).", "r²SCAN+rVV10 potentials and edges of a bulk crystal in our DFT code, 2 runs (10 to 11 atoms): 6 s each on 16 vCPUs (AMD EPYC).", "HSE06 band edges of a bulk crystal in our DFT code, 2 runs (10 to 11 atoms): 8 to 9 s each on 16 vCPUs (AMD EPYC).", "r²SCAN+rVV10 relaxation of a slab in our DFT code, 7 runs (66 to 146 atoms): 22 to 532 s each on 16 vCPUs (AMD EPYC, Intel Xeon).", "r²SCAN+rVV10 single point of a slab in our DFT code, 7 runs (66 to 146 atoms): 34 to 266 s each on 16 vCPUs (AMD EPYC, Intel Xeon)."]}